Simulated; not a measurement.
{"formula": "CaAlGe", "space_group": "P-6m2", "property": "orbital make-up of the electronic states", "method": {"name": "r²SCAN, with Löwdin's projections of the states", "program": "our DFT code", "known_error": "In our tests on 61 crystals, our DFT code and VASP agreed within 0.05 eV on a centre and 1 point on a share nine times in ten, but another choice of orbitals often changes a share by 10 to 60% of itself, and typically moves a centre by 0.1 eV, or by 0.3 for an early metal's d and 0.7 for a metal's p."}, "notes": ["Our DFT code projects the states on free atoms' orbitals, made orthogonal by Löwdin's method, and our own script averages over energy, so counts and shares are approximate.", "A shell's centre is the mean energy of the middle 80% of its filled states, over all its element's atoms, and its marks are the means around their 10% and 90% points. Its count includes its share of the bonds, so a formally empty shell has one too.", "Energies are from the Fermi level, and states are counted down to −17 eV. A shell may have gaps between its marks, so its centre is a mean and needn't be a level. Weight in a distant band can pull a mark far out, and the centre too.", "Densities of states are of both spins, and are converged to about 5%, except beside narrow peaks and in dips. Those at the Fermi level are averaged over about 0.1 eV, so beside a steep edge they take in its tail.", "The rest of the states lies in shells that aren't named, such as most elements' outer s, or in no orbital, as between the atoms. Most metals' empty p shells aren't projected on, so their neighbours' counts and shares take in part of that weight.", "The empty d shell of Ca is projected on for the shares, and not for the counts.", "The d shell of Ca is wide enough to take in part of the neighbours' states, so its weight at the Fermi level can be too high."], "caution": "The crystal's structure or ground state is in some doubt; see the notes after the results.", "values": {"filled_shells": {"Al 3p": {"electrons_per_atom": 2.4, "centre_eV": -3.59, "lower_mark_eV": -9.5, "upper_mark_eV": -1.0}, "Ge 4s": {"electrons_per_atom": 1.3, "centre_eV": -9.31, "lower_mark_eV": -10.5, "upper_mark_eV": -4.9}, "Ge 4p": {"electrons_per_atom": 3.6, "centre_eV": -3.04, "lower_mark_eV": -5.9, "upper_mark_eV": -1.3}}, "states_at_the_fermi_level_per_eV_per_atom": 0.24, "mean_states_per_eV_per_atom_in_ranges_from_the_fermi_level": {"−1.5 to 0 eV": 0.24, "−0.3 to 0 eV": 0.24, "0 to 0.3 eV": 0.23, "0 to 1.5 eV": 0.35}, "shares_at_the_fermi_level_percent": {"Ca 3d": 45, "Al 3p": 20, "Ge 4p": 19, "Ge 4s": 3, "the rest": 13}, "states_at_the_fermi_level_per_eV_per_atom_of_its_element": {"Ca 3d": 0.32, "Al 3p": 0.14, "Ge 4s": 0.02, "Ge 4p": 0.14}}, "structure": {"cell": {"a": 4.227, "c": 21.972}, "sites": [["Ca", "1a", 0, 0, 0], ["Ca", "2g", 0, 0, 0.1982], ["Ca", "2g", 0, 0, 0.4014], ["Al", "1d", "1/3", "2/3", 0.5], ["Al", "2h", "1/3", "2/3", 0.3127], ["Al", "2i", "2/3", "1/3", 0.082], ["Ge", "1f", "2/3", "1/3", 0.5], ["Ge", "2h", "1/3", "2/3", 0.1083], ["Ge", "2i", "2/3", "1/3", 0.2884]], "relaxed_in": "r²SCAN", "starting_structure": "a guess, made by putting other elements into another crystal's structure, and relaxing or resizing it with learned potentials"}, "ground_state": {"method": "r²SCAN", "program": "our DFT code", "energy_above_hull_meV_per_atom": 26, "magnetic_order": "none"}, "notes_on_the_results": {"notes": ["Within 1.5 eV of the Fermi level the density of states, per eV and atom and averaged over about 0.1 eV, is highest (0.51) at +1.25 eV. Within 1.5 eV of the Fermi level it is lowest (0.14) at −0.90 eV.", "The remaining notes are on the crystal's structure and ground state.", "Another structure of this formula, one built by analogy with a form of CaGaGe, in space group P6_3/mmc, lies 7 meV per atom below the crystal."]}, "run_times": {"this_property": ["Our DFT code, r²SCAN single point with density of states, 2 runs (15 atoms, 300 k-points, 972-point k-mesh for the density of states): 42 to 58 s each on 16 vCPUs (Intel Xeon).", "Of these, the runs added for the analysis of the shells (methods run: r²SCAN) used 15 vCPU-minutes.", "Of these, the runs added for the analysis of the Fermi level (methods run: r²SCAN) used 11 vCPU-minutes.", "A calculation may also rest on runs that weren't added for it."]}}